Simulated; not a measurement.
{"formula": "Mg3PdO2(BO3)2", "space_group": "C2/m", "property": "orbital make-up of the electronic states", "method": {"name": "r²SCAN, with Löwdin's projections of the states", "program": "our DFT code", "known_error": "In our tests on 61 crystals, our DFT code and VASP agreed within 0.05 eV on a centre and 1 point on a share nine times in ten, but another choice of orbitals often changes a share by 10 to 60% of itself, and typically moves a centre by 0.1 eV, or by 0.3 for an early metal's d and 0.7 for a metal's p."}, "notes": ["Our DFT code projects the states on free atoms' orbitals, made orthogonal by Löwdin's method, and our own script averages over energy, so counts and shares are approximate.", "A shell's centre is the mean energy of the middle 80% of its filled states, over all its element's atoms, and its marks are the means around their 10% and 90% points. Its count includes its share of the bonds, so a formally empty shell has one too.", "What a shell has below the lowest energy that is counted, as in the 2s bands of N, O and F, is left out, so its count can be short.", "Energies are from the valence-band top, and states are counted down to −12 eV. A shell may have gaps between its marks, so its centre is a mean and needn't be a level. Weight in a distant band can pull a mark far out, and the centre too.", "The shares of the highest filled and the lowest empty state are means over any states that are degenerate with them. Those within 0.3 eV can differ, since a flatter band nearby can outweigh that state.", "The rest of the states lies in shells that aren't named, such as most elements' outer s, or in no orbital, as between the atoms. Most metals' empty p shells aren't projected on, so their neighbours' counts and shares take in part of that weight.", "The remaining notes are on the crystal's structure and ground state.", "In our tests on compounds of Rh, Ir, Pd, Pt or Au with oxygen or a halogen, the gap in r²SCAN was typically 30 to 50% narrower than HSE06's, which may itself be too wide."], "values": {"filled_shells": {"Pd 4d": {"electrons_per_atom": 7.9, "centre_eV": -3.66, "lower_mark_eV": -6.4, "upper_mark_eV": -0.9}, "B 2p": {"electrons_per_atom": 1.0, "centre_eV": -4.66, "lower_mark_eV": -6.5, "upper_mark_eV": -2.7}, "O 2p": {"electrons_per_atom": 5.1, "centre_eV": -3.14, "lower_mark_eV": -6.2, "upper_mark_eV": -0.8}}, "shares_within_0.3_eV_of_the_valence_band_top_percent": {"O 2p": 94, "Pd 4d": 3, "the rest": 2}, "shares_within_0.3_eV_of_the_conduction_band_bottom_percent": {"O 2p": 50, "Pd 4d": 43, "the rest": 8}, "shares_of_the_highest_filled_state_percent": {"O 2p": 98, "the rest": 1}, "shares_of_the_lowest_empty_state_percent": {"O 2p": 47, "Pd 4d": 44, "the rest": 8}}, "structure": {"cell": {"a": 16.832, "b": 3.09, "c": 5.203, "beta": 90.39}, "sites": [["Mg", "2a", 0, 0, 0], ["Mg", "4i", 0.1847, 0, 0.3356], ["Pd", "2d", 0, 0.5, 0.5], ["B", "4i", 0.3508, 0, 0.1585], ["O", "4i", 0.0591, 0, 0.3428], ["O", "4i", 0.3086, 0, 0.3801], ["O", "4i", 0.3227, 0, 0.9169], ["O", "4i", 0.4362, 0, 0.1715]], "relaxed_in": "r²SCAN", "starting_structure": "a guess, made by putting other elements into another crystal's structure, and relaxing or resizing it with learned potentials"}, "ground_state": {"method": "r²SCAN", "program": "our DFT code", "energy_above_hull_meV_per_atom": 0, "magnetic_order": "none"}, "run_times": {"this_property": ["Our DFT code, r²SCAN single point with density of states (14 atoms, 320 k-points, 3,564-point k-mesh for the density of states): 43 s on 16 vCPUs (AMD EPYC)."]}}